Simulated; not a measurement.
{"material": "Fd-3m MgSc₂S₄(110) on P-4m2 Ga₂AsP(112) [zincblende (110)]", "family": "junctions of semiconductors and insulators", "design": {"substrate": "Ga2AsP", "film": "MgSc2S4", "fit": 1}, "method": "One abrupt interface between two stoichiometric slabs in vacuum, at 0 K, with the film strained to the substrate. Indices are on the axes of each space group's standard setting. Each crystal was relaxed beforehand in r²SCAN+rVV10 in VASP. The learned potential PET-MAD ranked its faces and endings, and with D3 chose the arrangement, and but for magnetic metals and some other magnets set the film's thinning and inner displacements and each slab's far face, which DFT holds as they are. r²SCAN+rVV10 in our DFT code (PAW, 480 eV, dipole correction) relaxed up to 6 Å on each side of the interface, and the same atoms of each slab alone, for up to three pairs of endings. The values are those of the pair with the highest work of separation less the cost of its two cuts, which is the potential's less what the bare slabs gain in DFT. Band edges are those of the unstrained bulk crystals in HSE06, plus any spin–orbit shift from r²SCAN in VASP, lined up by the atoms' potentials in each slab's middle, and followed to the interface along any field there.", "check_against_measurements": {"summary": "The valence offsets were compared with published measurements on 103 pairs, whatever face was measured, and the conduction offsets on 40, many of them derived from measured gaps. They were 0.91 and 0.93 eV off (root mean square). Half of the valence offsets were within 0.38 eV, but 19 missed by over 1 eV, and the worst by 3.9 eV. Sorted afterwards, those with a face that is said to be made neutral by a partly filled plane, or with a warning of a field, did no better than predicting no change, and those with a gap of over 6 eV were about 1.2 eV off. The work and the dipole are unchecked. About a fifth of the library was added after this comparison: most of its magnets, ordered alloys and semimetals, every crystal of over 24 atoms, and those with Pr, Nd or a noble gas.", "properties": {"valence offset": {"bar": "missed, with a mean error in a change of 0.92 eV, against a bar of 0.35 and 1.76 for predicting no change", "least_change_taken_as_resolved": "0.95 eV"}, "conduction offset": {"bar": "missed, with a mean error in a change of 0.70 eV, against a bar of 0.35 and 1.42 for predicting no change", "least_change_taken_as_resolved": "0.95 eV"}}}, "known_limit": "Our DFT code often warns that a k-mesh, which is shifted off Γ, lacks the crystal's symmetry. For 107 bulk crystals with that warning, the HSE06 gaps were within 0.1 eV of VASP's. Its effect on the slabs is untested.", "warnings": ["Ga₂AsP is a small ordered cell, which stands for a crystal whose mixed atoms are usually disordered. Its gap and band edges may differ from a random one's by a few tenths of an eV.", "Nothing tests how far the two crystals would react in time, or whether this interface could be grown. Other faces, endings or oxygen contents can give very different values."], "caution": "Some of these results are doubtful; see the notes after them.", "substrate": {"formula": "Ga2AsP", "space_group": "P-4m2", "lattice_lengths_A": [3.912, 3.912, 5.561], "face": "(112)", "cells_in_the_ending": 1, "outer_planes_before_relaxing": "Ga₂AsP, Ga₂AsP at 2.0 Å", "on_the_relaxed_bare_face": "each element's outermost atom lies at a depth of 0.0 Å for As, 0.1 Å for P and 0.7 Å for Ga", "hse06_gap_eV": 1.76, "r2scan_rvv10_gap_without_spin_orbit_coupling_eV": 1.45, "spin_orbit_coupling_included": true, "bare_ionisation_energy_eV": 5.39, "bare_electron_affinity_eV": 3.63}, "film": {"formula": "MgSc2S4", "space_group": "Fd-3m", "lattice_lengths_A": [10.634, 10.634, 10.634], "face": "(110)", "cells_in_the_ending": 1, "outer_planes_before_relaxing": "ScS₂, Mg₂Sc₂S₄ at 2.0 Å (the cut goes through a plane of Sc₂S₄, and leaves it partly filled, with ScS₂)", "on_the_relaxed_bare_face": "each element's outermost atom lies at a depth of 0.0 Å for S, 0.4 Å for Sc and 1.7 Å for Mg", "note": "The lattice lengths are the unstrained crystal's, and the bare levels the strained film's.", "hse06_gap_eV": 2.61, "r2scan_rvv10_gap_without_spin_orbit_coupling_eV": 1.96, "spin_orbit_coupling_included": false, "bare_ionisation_energy_eV": 6.86, "bare_electron_affinity_eV": 4.25}, "fit": "1 cell of MgSc₂S₄(110) on 2 of Ga₂AsP(112), with [1-10] along [11-1], in 86.8 Å² and 166 atoms; the film is strained by +4.3% and +4.1% in the plane and −2.9% along its normal", "values": {"valence_offset_eV": -1.91, "conduction_offset_eV": -1.06, "work_of_separation_J_per_m2": 0.66, "shortest_distance_across_A": 2.35, "interface_dipole_eV": -0.44, "alignment": "staggered (type II), with the lower conduction edge in MgSc₂S₄ and the higher valence edge in Ga₂AsP"}, "standard_errors": {}, "definitions": {"valence_offset_eV": "The film's valence edge less the substrate's.", "conduction_offset_eV": "The film's conduction edge less the substrate's.", "work_of_separation_J_per_m2": "The energy to part the interface into two relaxed slabs, with the film still strained.", "shortest_distance_across_A": "The shortest distance between an atom of the substrate and one of the film.", "interface_dipole_eV": "How far joining raises the film's levels against the substrate's, from where a common vacuum level puts them."}, "search": ["the learned potential PET-MAD, with D3's dispersion, relaxed 32 placings, and has a work of separation of 0.67 J/m² for this one", "Ga₂AsP ends, before relaxing and in one cell of its face, in Ga₂AsP, Ga₂AsP at 2.0 Å", "MgSc₂S₄ ends, before relaxing and in one cell of its face, in ScS₂, Mg₂Sc₂S₄ at 2.0 Å (the cut goes through a plane of Sc₂S₄, and leaves it partly filled, with ScS₂)", "Ga₂AsP's indices are on its ordered cell's axes, and its (112) is the (110) face of its parent zincblende"], "other_endings": [], "bonding": "shortest distance across 2.35 Å (S–Ga, the film's atom first); contacts within 1.17 times their covalent radii and 0.7 Å of both atoms' shortest: S–Ga 2.3 per nm² at 2.35–2.47 Å, Sc–P 1.2 per nm² at 2.69 Å, Sc–As 1.2 per nm² at 2.85 Å, Sc–Ga 1.2 per nm² at 3.05 Å", "structure": {"cell_A": [[0.0, 7.845, 0.0], [-11.065, 0.0, 0.0], [0.0, 0.0, 56.0]], "symbols": "Ga As P Ga Ga As P Ga Ga As P Ga Ga As P Ga Ga As P Ga Ga As P Ga Ga As P Ga Ga As P Ga Ga As P Ga Ga As P Ga Ga As P Ga Ga As P Ga Ga As P Ga Ga As P Ga Ga As P Ga Ga As P Ga Ga As P Ga Ga As P Ga Ga As P Ga Ga As P Ga Ga As P Ga Ga As P Ga Ga As P Ga Ga As P Ga S Sc S Mg Mg Sc Sc S S S S S S Sc Sc S S Mg Mg Sc Sc S S S S S S Sc Sc S S Mg Mg Sc Sc S S S S S S Sc Sc S S Mg Mg Sc Sc S S S S S S Sc Sc S S Mg Mg Sc Sc S S S S S Sc S", "substrate_atoms": 96, "positions_from_the_learned_potential_A": [[-3.71, 3.82, 7.64], [-2.58, 5.83, 6.97], [-2.62, 1.84, 7.09], [-3.8, 7.78, 7.68], [-1.37, 1.84, 9.11], [-5.54, 3.85, 9.2], [-5.54, 7.76, 9.24], [-1.41, 5.85, 9.14], [-4.12, 7.74, 11.16], [-2.74, 1.89, 11.15], [-2.75, 5.8, 11.14], [-4.15, 3.88, 11.2], [-1.38, 5.77, 13.09], [-5.53, 7.76, 13.12], [-5.53, 3.84, 13.12], [-1.38, 1.92, 13.16], [-4.15, 3.82, 15.05], [-2.77, 5.81, 15.08], [-2.77, 1.89, 15.08], [-4.15, 7.81, 15.12], [-1.38, 1.87, 17.01], [-5.53, 3.86, 17.04], [-5.53, 7.78, 17.04], [-1.38, 5.86, 17.08], [-4.15, 7.76, 18.97], [-2.77, 1.91, 19.0], [-2.77, 5.83, 19.0], [-4.15, 3.91, 19.04], [-1.38, 5.81, 20.93], [-5.53, 7.8, 20.97], [-5.53, 3.88, 20.97], [-1.38, 1.96, 21.0], [-4.15, 3.86, 22.89], [-2.77, 5.85, 22.93], [-2.77, 1.93, 22.93], [-4.15, 0.0, 22.96], [-1.4, 1.9, 24.86], [-5.51, 3.89, 24.89], [-5.52, 7.82, 24.89], [-1.36, 5.88, 24.92], [-4.13, 7.75, 26.84], [-2.76, 1.92, 26.9], [-2.71, 5.87, 26.86], [-4.08, 3.96, 26.88], [-1.25, 5.81, 28.76], [-5.42, 7.72, 28.94], [-5.48, 3.97, 28.79], [-0.9, 1.94, 28.47], [-9.24, 3.82, 7.64], [-8.11, 5.83, 6.97], [-8.15, 1.84, 7.09], [-9.33, 7.78, 7.68], [-6.9, 1.84, 9.11], [-0.01, 3.85, 9.2], [-0.0, 7.76, 9.24], [-6.94, 5.85, 9.14], [-9.65, 7.74, 11.16], [-8.27, 1.89, 11.15], [-8.28, 5.8, 11.14], [-9.68, 3.88, 11.2], [-6.92, 5.77, 13.09], [-11.07, 7.76, 13.12], [-0.0, 3.84, 13.12], [-6.92, 1.92, 13.16], [-9.68, 3.82, 15.05], [-8.3, 5.81, 15.08], [-8.3, 1.89, 15.08], [-9.68, 7.81, 15.12], [-6.92, 1.87, 17.01], [-0.0, 3.86, 17.04], [-11.07, 7.78, 17.04], [-6.92, 5.86, 17.08], [-9.68, 7.76, 18.97], [-8.3, 1.91, 19.0], [-8.3, 5.83, 19.0], [-9.68, 3.91, 19.04], [-6.92, 5.81, 20.93], [-11.07, 7.8, 20.97], [-0.0, 3.88, 20.97], [-6.92, 1.96, 21.0], [-9.68, 3.86, 22.89], [-8.3, 5.85, 22.93], [-8.3, 1.93, 22.93], [-9.68, 0.0, 22.96], [-6.91, 1.9, 24.85], [-11.06, 3.87, 24.88], [-0.0, 7.82, 24.88], [-6.9, 5.88, 24.91], [-9.78, 7.77, 26.9], [-8.33, 1.91, 26.82], [-8.38, 5.86, 26.76], [-9.73, 3.93, 26.93], [-6.95, 5.82, 28.56], [-10.84, 7.76, 29.07], [-10.89, 3.92, 28.93], [-6.56, 1.93, 28.43], [-2.71, 5.61, 49.03], [-5.0, 5.61, 48.63], [-7.59, 5.6, 48.8], [-0.96, 5.6, 47.34], [-4.1, 1.68, 46.65], [-8.04, 3.87, 46.99], [-8.04, 7.34, 47.0], [-5.34, 7.51, 47.07], [-10.47, 7.58, 47.1], [-5.34, 3.7, 47.07], [-10.47, 3.63, 47.1], [-7.69, 5.61, 45.24], [-7.97, 1.68, 45.56], [-10.62, 1.68, 45.47], [-5.04, 5.6, 45.23], [-2.49, 5.6, 45.21], [-2.22, 1.68, 45.23], [-6.47, 1.67, 43.48], [-9.35, 5.61, 43.48], [-2.38, 7.57, 43.48], [-2.38, 3.64, 43.48], [-10.8, 3.53, 43.48], [-5.02, 3.75, 43.48], [-10.82, 7.69, 43.48], [-5.01, 7.44, 43.48], [-2.26, 1.68, 41.74], [-2.5, 5.61, 41.74], [-5.15, 5.6, 41.65], [-10.68, 1.68, 41.65], [-8.03, 1.69, 41.56], [-7.79, 5.6, 41.56], [-0.94, 5.6, 39.83], [-3.82, 1.69, 39.83], [-7.91, 3.64, 39.83], [-7.91, 7.57, 39.83], [-5.27, 7.45, 39.83], [-10.56, 7.68, 39.83], [-5.28, 3.76, 39.83], [-10.54, 3.52, 39.83], [-7.79, 5.6, 38.09], [-8.03, 1.69, 38.09], [-10.68, 1.68, 38.0], [-5.15, 5.6, 38.0], [-2.5, 5.61, 37.91], [-2.26, 1.68, 37.91], [-6.51, 1.68, 36.2], [-9.47, 5.61, 36.27], [-2.32, 7.57, 36.2], [-2.33, 3.64, 36.2], [-10.81, 3.5, 36.17], [-4.99, 3.72, 36.17], [-10.81, 7.71, 36.17], [-4.99, 7.48, 36.18], [-2.23, 1.68, 34.41], [-2.48, 5.6, 34.46], [-5.06, 5.61, 34.43], [-10.65, 1.69, 34.2], [-7.94, 1.71, 34.11], [-7.75, 5.61, 34.45], [-0.83, 5.59, 32.54], [-4.28, 1.71, 33.2], [-8.02, 3.87, 32.71], [-8.02, 7.39, 32.73], [-5.35, 7.46, 32.62], [-10.44, 7.6, 32.62], [-5.35, 3.78, 32.56], [-10.44, 3.59, 32.56], [-7.75, 5.66, 30.84], [-4.95, 5.64, 30.85], [-2.5, 5.66, 30.72]], "relaxed_positions_A": [[-3.71, 3.82, 7.64], [-2.58, 5.83, 6.97], [-2.62, 1.84, 7.09], [-3.8, 7.78, 7.68], [-1.37, 1.84, 9.11], [-5.54, 3.85, 9.2], [-5.54, 7.76, 9.24], [-1.41, 5.85, 9.14], [-4.12, 7.74, 11.16], [-2.74, 1.89, 11.15], [-2.75, 5.8, 11.14], [-4.15, 3.88, 11.2], [-1.38, 5.77, 13.09], [-5.53, 7.76, 13.12], [-5.53, 3.84, 13.12], [-1.38, 1.92, 13.16], [-4.15, 3.82, 15.05], [-2.77, 5.81, 15.08], [-2.77, 1.89, 15.08], [-4.15, 7.81, 15.12], [-1.38, 1.87, 17.01], [-5.53, 3.86, 17.04], [-5.53, 7.78, 17.04], [-1.38, 5.86, 17.08], [-4.15, 7.76, 18.97], [-2.77, 1.91, 19.0], [-2.77, 5.83, 19.0], [-4.15, 3.91, 19.04], [-1.38, 5.81, 20.93], [-5.53, 7.8, 20.97], [-5.53, 3.88, 20.97], [-1.38, 1.96, 21.0], [-4.15, 3.86, 22.89], [-2.77, 5.85, 22.93], [-2.77, 1.93, 22.93], [-4.15, 0.0, 22.96], [-1.4, 1.89, 24.86], [-5.51, 3.89, 24.9], [-5.52, 7.82, 24.9], [-1.37, 5.89, 24.92], [-4.14, 7.75, 26.84], [-2.76, 1.92, 26.91], [-2.72, 5.87, 26.86], [-4.08, 3.96, 26.88], [-1.25, 5.82, 28.74], [-5.42, 7.73, 28.96], [-5.48, 3.97, 28.81], [-0.88, 1.95, 28.47], [-9.24, 3.82, 7.64], [-8.11, 5.83, 6.97], [-8.15, 1.84, 7.09], [-9.33, 7.78, 7.68], [-6.9, 1.84, 9.11], [-0.01, 3.85, 9.2], [-0.0, 7.76, 9.24], [-6.94, 5.85, 9.14], [-9.65, 7.74, 11.16], [-8.27, 1.89, 11.15], [-8.28, 5.8, 11.14], [-9.68, 3.88, 11.2], [-6.92, 5.77, 13.09], [-11.07, 7.76, 13.12], [0.0, 3.84, 13.12], [-6.92, 1.92, 13.16], [-9.68, 3.82, 15.05], [-8.3, 5.81, 15.08], [-8.3, 1.89, 15.08], [-9.68, 7.81, 15.12], [-6.92, 1.87, 17.01], [0.0, 3.86, 17.04], [-11.07, 7.78, 17.04], [-6.92, 5.86, 17.08], [-9.68, 7.76, 18.97], [-8.3, 1.91, 19.0], [-8.3, 5.83, 19.0], [-9.68, 3.91, 19.04], [-6.92, 5.81, 20.93], [-11.07, 7.8, 20.97], [0.0, 3.88, 20.97], [-6.92, 1.96, 21.0], [-9.68, 3.86, 22.89], [-8.3, 5.85, 22.93], [-8.3, 1.93, 22.93], [-9.68, 0.0, 22.96], [-6.91, 1.89, 24.84], [-11.06, 3.87, 24.89], [-0.0, 7.83, 24.89], [-6.9, 5.89, 24.91], [-9.79, 7.78, 26.9], [-8.33, 1.92, 26.83], [-8.39, 5.87, 26.76], [-9.73, 3.93, 26.94], [-6.94, 5.83, 28.55], [-10.84, 7.77, 29.08], [-10.89, 3.94, 28.96], [-6.57, 1.94, 28.44], [-2.71, 5.61, 49.04], [-4.99, 5.61, 48.64], [-7.59, 5.6, 48.81], [-0.96, 5.6, 47.35], [-4.1, 1.68, 46.66], [-8.03, 3.88, 47.0], [-8.03, 7.34, 47.0], [-5.34, 7.51, 47.07], [-10.47, 7.58, 47.11], [-5.34, 3.7, 47.08], [-10.47, 3.63, 47.11], [-7.69, 5.61, 45.25], [-7.96, 1.68, 45.56], [-10.62, 1.68, 45.48], [-5.03, 5.6, 45.24], [-2.49, 5.6, 45.22], [-2.21, 1.69, 45.23], [-6.47, 1.67, 43.49], [-9.35, 5.61, 43.49], [-2.38, 7.57, 43.49], [-2.38, 3.65, 43.49], [-10.8, 3.53, 43.49], [-5.02, 3.75, 43.49], [-10.81, 7.69, 43.49], [-5.01, 7.44, 43.49], [-2.25, 1.68, 41.75], [-2.5, 5.61, 41.75], [-5.14, 5.6, 41.66], [-10.68, 1.68, 41.66], [-8.03, 1.69, 41.57], [-7.79, 5.6, 41.57], [-0.94, 5.6, 39.84], [-3.81, 1.69, 39.84], [-7.91, 3.64, 39.84], [-7.91, 7.57, 39.84], [-5.27, 7.45, 39.84], [-10.55, 7.68, 39.83], [-5.28, 3.76, 39.83], [-10.54, 3.52, 39.83], [-7.79, 5.6, 38.1], [-8.03, 1.69, 38.1], [-10.68, 1.68, 38.01], [-5.14, 5.6, 38.01], [-2.5, 5.61, 37.92], [-2.25, 1.68, 37.92], [-6.5, 1.68, 36.19], [-9.47, 5.61, 36.27], [-2.32, 7.57, 36.19], [-2.32, 3.64, 36.2], [-10.81, 3.5, 36.19], [-4.98, 3.73, 36.19], [-10.8, 7.71, 36.19], [-4.98, 7.48, 36.2], [-2.22, 1.69, 34.42], [-2.47, 5.6, 34.46], [-5.04, 5.61, 34.43], [-10.62, 1.69, 34.2], [-7.94, 1.71, 34.13], [-7.73, 5.61, 34.47], [-0.83, 5.6, 32.51], [-4.18, 1.7, 33.06], [-8.0, 3.88, 32.71], [-8.0, 7.37, 32.74], [-5.34, 7.46, 32.64], [-10.43, 7.59, 32.65], [-5.33, 3.78, 32.57], [-10.43, 3.6, 32.6], [-7.76, 5.65, 30.87], [-4.94, 5.65, 30.84], [-2.5, 5.67, 30.72]], "largest_force_eV_per_A": 0.067}, "notes_on_the_results": {"warnings": ["In the slab of MgSc₂S₄, the elements' potentials have shifted from the bulk's by amounts that differ by 0.28 eV, and their mean places its edges.", "MgSc₂S₄'s bare levels, and so the dipole, are those of its partly filled plane, and may be far from a real surface's. So may the line-up, where the crystals hardly bond."]}, "run_times": ["structure search with the learned potential PET-MAD and D3 (166 atoms): 326 s on 16 vCPUs (AMD EPYC).", "r²SCAN+rVV10 potentials and edges of a bulk crystal in our DFT code, 2 runs (4 to 14 atoms): 7 to 10 s each on 16 vCPUs (AMD EPYC, Intel Xeon).", "HSE06 band edges of a bulk crystal in our DFT code, 2 runs (4 to 14 atoms): 6 to 12 s each on 16 vCPUs (AMD EPYC).", "r²SCAN+rVV10 relaxation of a slab in our DFT code, 3 runs (70 to 166 atoms): 60 to 414 s each on 16 vCPUs (Intel Xeon).", "r²SCAN+rVV10 single point of a slab in our DFT code, 3 runs (70 to 166 atoms): 37 to 287 s each on 16 vCPUs (Intel Xeon)."]}